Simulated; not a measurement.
{"formula": "Ca2MnPt7P3", "space_group": "I-4m2", "property": "magnetic ground state among collinear orders", "method": {"name": "r²SCAN", "program": "dft", "known_error": "On metals of V to Ni other than oxides and halides in our tests, it told rightly whether a magnet has a net moment or is an antiferromagnet in 82 of 96, made strong magnets' net moments 14% too large on average, and gave moments to 13 of 22 that have no magnetic order. Its competing phases and elements may have used any of our builds. Put on one zero, their energies agreed within 0.13 meV per atom in nine of ten, but about one magnetic run in fifty ended in another state."}, "notes": ["The moments are spins alone, and a site's is that within a sphere whose radius is about 0.4 of its atom's shortest bond.", "A label such as Pt1 counts that element's sites, in the structure's order.", "The values with spin–orbit coupling rest on a further run, with no atom moved and the spins started along c. All the others leave it out.", "The polarisation is averaged over about 0.1 eV.", "Moments that are too large can reverse the polarisation's sign, as they do in iron.", "In our tests r²SCAN made most magnetic metals' net moments too large, a few by over half. A weak moment can be several times too large, and even a large one may not be real."], "caution": "Some of these results are doubtful; see the notes after them.", "values": {"magnetic_order": "ferromagnetic", "kind_of_order_is_decided_in_this_method": false, "net_moment_μB_per_formula_unit": 4.79, "magnetisation_T": 0.26, "site_moments_μB": {"Mn": 4.29, "Pt1": 0.16, "Pt3": 0.1, "Pt4": 0.09}, "spin_polarisation_at_fermi_level_percent": 22, "with_spin_orbit": {"sizes_of_spin_moments_μB": {"Mn": 4.28, "Pt": {"from": 0.02, "to": 0.16}}, "net_spin_moment_μB_per_formula_unit": 4.73}, "without_it_on_the_same_k_points": {"sizes_of_spin_moments_μB": {"Mn": 4.29, "Pt": {"from": 0.02, "to": 0.17}}, "net_spin_moment_μB_per_formula_unit": 4.72}, "list_of_orders": [{"order": "parallel spins", "energy_meV_per_magnetic_atom": 0}, {"order": "spins opposed in none of the Mn–Mn pairs at 4.03 Å and all at 13.74 Å", "energy_meV_per_magnetic_atom": 2.2}, {"order": "spins opposed in half of the Mn–Mn pairs at 4.03 Å and half at 13.74 Å", "energy_meV_per_magnetic_atom": 8.3}, {"order": "spins opposed in half of the Mn–Mn pairs at 4.03 Å and 1/4 at 13.74 Å", "energy_meV_per_magnetic_atom": 23}, {"order": "spins opposed in all of the Mn–Mn pairs at 4.03 Å and half at 13.74 Å", "energy_meV_per_magnetic_atom": 55}]}, "structure": {"cell": {"a": 4.028, "c": 26.874}, "sites": [["Ca", "4e", 0, 0, 0.1656], ["Mn", "2a", 0, 0, 0], ["Pt", "2b", 0, 0, 0.5], ["Pt", "4e", 0, 0, 0.2929], ["Pt", "4f", 0, 0.5, 0.0729], ["Pt", "4f", 0, 0.5, 0.5742], ["P", "2c", 0, 0.5, 0.25], ["P", "4e", 0, 0, 0.3777]], "relaxed_in": "r²SCAN", "starting_structure": "a guess, made by putting other elements into another crystal's structure, and relaxing or resizing it with learned potentials"}, "ground_state": {"method": "r²SCAN", "program": "dft", "energy_above_hull_meV_per_atom": 0}, "notes_on_the_results": {"notes": ["By their coarse meshes of k-points, the list's energies can be several meV off.", "The magnetic order is undecided, since the lowest states are too close to rank with confidence. One of them has opposed spins and no net moment, and the values are for another.", "This is the lowest state found from five collinear starts. The list's distances and energies, per Mn, are from rougher runs with fewer k-points, on the structure relaxed from parallel spins. With the full k-points, and relaxed only where that promised a gain, the best other state lies 1.7 meV per Mn higher."]}}